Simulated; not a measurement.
{"formula": "SrY4Si3O13", "space_group": "P6_3", "property": "Bader charges", "method": {"name": "r²SCAN, with Bader's analysis of the density", "program": "our DFT code", "known_error": "In our tests on over 100 crystals, our DFT code's and VASP's mean charges of an element differed by 0.01 e in the median, and by about 0.3 e at most, in perchlorates, where our DFT code's match a calculation with all the electrons."}, "notes": ["Sites are numbered by element in the order of the structure's list, and are given only where an element's atoms differ by 0.05 e or more.", "A Bader charge is not an oxidation state: in a salt it's usually smaller, and in an alloy it also counts how the atoms share the space.", "Our own script averages the atoms' charges, and gives any maximum of the density on a bond between two like atoms of a non-metal or metalloid to those atoms.", "The remaining notes are on the crystal's structure and ground state.", "The gap in r²SCAN is typically 20 to 30% too narrow, by our tests."], "structure": {"cell": {"a": 9.363, "c": 6.901}, "sites": [["Sr", "2b", "1/3", "2/3", -0.0001], ["Y", "2b", "1/3", "2/3", 0.5007], ["Y", "6c", 0.0052, 0.2368, 0.752], ["Si", "6c", 0.0254, 0.3932, 0.2482], ["O", "2a", 0, 0, 0.2385], ["O", "6c", 0.0796, 0.3227, 0.4335], ["O", "6c", 0.0994, 0.3447, 0.0618], ["O", "6c", 0.1171, 0.5929, 0.2739], ["O", "6c", 0.1726, 0.6944, 0.7284]], "relaxed_in": "r²SCAN", "starting_structure": "a guess, made by putting other elements into another crystal's structure, and relaxing or resizing it with learned potentials"}, "values": {"mean_charges_e": {"Sr": 1.63, "Y": 2.3, "Si": 3.3, "O": -1.6}, "charges_of_unlike_sites_e": {"O1": -1.43, "O2": -1.6, "O3": -1.61, "O4": -1.62, "O5": -1.61}, "mean_basin_volumes_Å3": {"Sr": 15.2, "Y": 12.6, "Si": 2.7, "O": 14.5}}, "ground_state": {"method": "r²SCAN", "program": "our DFT code", "energy_above_hull_meV_per_atom": 0, "magnetic_order": "none"}, "run_times": {"this_property": ["Our DFT code, r²SCAN single point with Bader charges (42 atoms, 96 k-points): 32 s on 16 vCPUs (AMD EPYC)."]}}